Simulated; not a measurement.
{"series": "Adsorption of NO on hydroxylated HfO₂", "what_changes": "its form and face", "about": "These values are gathered from the members' own records, and the series may have further members that aren't given here. A pair of members is compared in the methods that have both. The methods disagree on it if two put it in opposite orders, each by more than any stated margin, and it's otherwise too close to tell if one is within that margin. Signs are counted likewise. A percentage is null where the mean size is within the margin. Agreement between methods doesn't show that they're right.", "quantities": [{"quantity": "adsorption energy, in eV", "methods_and_checks": ["Plane-wave PAW DFT, with one adsorbate in a periodic slab's cell. A learned potential proposed the poses, r²SCAN+rVV10 relaxed the best, and the other functionals took its lowest structure, which they relaxed again on metals and left as it was elsewhere, so another form may be lower in them. Each value is for the lowest structure found in which the adsorbate stays whole, counted from the clean slab and the free adsorbate, and is negative for binding. A member that reacted in every start, or in effect in its lowest structure, is missing. Reactions weren't searched for and no barrier was calculated, so a member with no remark on a lower product may be only metastable too. Members can also differ in their cell, as each one's coverage shows, and unlike surfaces in their slab's thickness and in how fully they're ended."], "members": [{"member": "hydroxylated monoclinic HfO₂(-111), with 2.3 terminal OH and 2.3 bridging OH per nm²", "note": "0.8 per nm²; N bonded to the surface's Hf at 2.50 Å; its class is unchecked against measurements", "r²SCAN+rVV10": -0.58, "rev-vdW-DF2": -0.5, "RPBE-D3": -0.38, "HSE06-D3": -0.44, "ωB97M-V": -0.45}, {"member": "hydroxylated monoclinic HfO₂(001), with 7.6 bridging OH per nm²", "note": "0.9 per nm²; N bonded to the surface's Hf at 2.50 Å, hydrogen-bonded; its class is unchecked against measurements", "r²SCAN+rVV10": -0.51, "rev-vdW-DF2": -0.45, "RPBE-D3": -0.31, "HSE06-D3": -0.34, "ωB97M-V": -0.33}, {"member": "amorphous HfO₂ with 6.7 OH per nm²", "note": "0.8 per nm²; N bonded to the surface's Hf at 2.65 Å, reaching below the outermost atoms; its class is unchecked against measurements", "r²SCAN+rVV10": -0.45, "rev-vdW-DF2": -0.37, "RPBE-D3": -0.28, "HSE06-D3": -0.33, "ωB97M-V": -0.36}], "agreement": {"margin": 0.05, "all methods": {"on_each_member's_sign": {"agree": 3, "disagree": 0}, "on_each_pair's_order": {"agree": 1, "disagree": 0, "too_close_to_tell": 2}}, "rev-vdW-DF2 against r²SCAN+rVV10": {"on_each_member's_sign": {"agree": 3, "disagree": 0}, "on_each_pair's_order": {"agree": 2, "disagree": 0, "too_close_to_tell": 1}, "mean_difference": 0.0733, "mean_absolute_difference_as_percent_of_the_mean_size": 14.3, "mean_absolute_difference_in_changes_between_members_as_percent_of_their_mean_size": 15.4}, "RPBE-D3 against r²SCAN+rVV10": {"on_each_member's_sign": {"agree": 3, "disagree": 0}, "on_each_pair's_order": {"agree": 2, "disagree": 0, "too_close_to_tell": 1}, "mean_difference": 0.19, "mean_absolute_difference_as_percent_of_the_mean_size": 37.0, "mean_absolute_difference_in_changes_between_members_as_percent_of_their_mean_size": 23.1}, "HSE06-D3 against r²SCAN+rVV10": {"on_each_member's_sign": {"agree": 3, "disagree": 0}, "on_each_pair's_order": {"agree": 2, "disagree": 0, "too_close_to_tell": 1}, "mean_difference": 0.143, "mean_absolute_difference_as_percent_of_the_mean_size": 27.9, "mean_absolute_difference_in_changes_between_members_as_percent_of_their_mean_size": 38.5}, "ωB97M-V against r²SCAN+rVV10": {"on_each_member's_sign": {"agree": 3, "disagree": 0}, "on_each_pair's_order": {"agree": 2, "disagree": 0, "too_close_to_tell": 1}, "mean_difference": 0.133, "mean_absolute_difference_as_percent_of_the_mean_size": 26.0, "mean_absolute_difference_in_changes_between_members_as_percent_of_their_mean_size": 69.2}}}]}